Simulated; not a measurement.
{"formula": "Sr3ZnO4", "space_group": "Cmmm", "property": "lattice thermal conductivity", "of": {"temperature_K": 300}, "method": {"name": "harmonic phonons by finite displacements in r²SCAN", "program": "Our DFT code for the forces and phonopy 4.13 for the interpolation, with our own scripts for the force constants and sums", "known_error": "In our tests of r²SCAN, 11 of 136 crystals with a measured structure had an imaginary mode, and in 7 crystals whose lowest mode was at 20i to 73i cm⁻¹, VASP's lay within 9 cm⁻¹ of it."}, "notes": ["Wavevectors q are in the reciprocal axes of the conventional cell.", "The remaining notes are on the crystal's structure and ground state.", "The gap in r²SCAN is typically 20 to 30% too narrow, by our tests."], "caution": "Some of these results are doubtful; see the notes after them.", "structure": {"cell": {"a": 6.946, "b": 10.49, "c": 3.414}, "sites": [["Sr", "2a", 0, 0, 0], ["Sr", "4f", 0.25, 0.25, 0.5], ["Zn", "2b", 0.5, 0, 0], ["O", "4h", 0.2903, 0, 0.5], ["O", "4i", 0, 0.2312, 0]], "relaxed_in": "r²SCAN", "starting_structure": "a guess, made by putting other elements into a known structure and scaling its cell"}, "values": {"conductivity_W_per_m_K": null}, "ground_state": {"method": "r²SCAN", "program": "our DFT code", "energy_above_hull_meV_per_atom": 192, "magnetic_order": "none"}, "notes_on_the_results": {"notes": ["No conductivity was calculated, since the Boltzmann equation needs every phonon to be real.", "There are imaginary modes at 8 of the 8 wavevectors that were calculated. The lowest calculated mode is 141i cm⁻¹ at q = (1/2, 1/2, 0). It has 90% of its kinetic energy on O, and moves the atoms mostly along c. O moves furthest. So the crystal would distort at 0 K, unless zero-point motion prevents it. Heat can make such a structure stable, which harmonic phonons can't show."]}, "run_times": {"this_property": ["Our DFT code, r²SCAN single point, 41 runs: from 10 s (8 atoms, 128 k-points) to 32 s (16 atoms, 4×4×4 k-mesh) on 4 vCPUs (AMD EPYC), summing to 16 min.", "Our DFT code, r²SCAN single point, 14 runs (32 atoms, 32 k-points): 14 to 20 s each on 16 vCPUs (AMD EPYC), summing to 4.2 min.", "Our DFT code, r²SCAN DFPT permittivity and Born charges with their ground state (8 atoms, 120 k-points, further k-points of its own for the field's response): 14 s on 16 vCPUs (Intel Xeon).", "phonopy, phonon spectrum and thermal properties from given force constants (8 atoms): 2 s on 4 vCPUs (Intel Xeon).", "phonopy, phonon density of states from given force constants (8 atoms): 2 s on 4 vCPUs (Intel Xeon).", "Together these used 2.2 vCPU-hours."]}}